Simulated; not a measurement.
{"title": "Bi dissolved in IrAl", "series": ["Bi in intermetallic compounds, on a host atom's site", "Guests in IrAl, on the Al site", "Guests in IrAl, on the Ir site"], "method": "Plane-wave PAW DFT in our DFT code, in a neutral periodic cell of the ideal crystal, of fixed size, at 0 K, with no zero-point energy or spin–orbit coupling. The learned potential PET-OMat-S 1.0 proposed starting structures, and gives none of the values. r²SCAN relaxed them with quicker settings: a 2×2×2 k-mesh, a smearing of 0.2 eV, coarser grids, larger cores for a host's late metals, and plane waves that fade out around 390 eV. r²SCAN's energies are single points at those structures, on a 5×5×5 mesh (interpolated from a coarser one) with that cutoff at 570 eV and a search for lower electronic and magnetic states, and are extrapolated from a smearing of 0.1 eV to none. PBEsol, RPBE and optB86b-vdW gave single points on the coarse mesh, with spin only where r²SCAN has moments and with those structures stretched to each one's own lattice, and take r²SCAN's correction for the mesh. As a second code, VASP repeated r²SCAN's single points on the coarse mesh, at 600 eV and with its own PAW datasets, and takes the same correction. It's left out where its run seems to have lost the guest's moment, or didn't converge.", "definitions": "A solution energy is that of putting one guest atom in the crystal, and is positive where that costs energy. The guest comes from rhombohedral Bi. A removed host atom joins its own pure element (face-centred cubic Ir; face-centred cubic Al), so energies for different sites aren't for one equilibrium. A relaxation volume is by how much the defect would swell a free crystal, from the cell's pressure. The strain energy is roughly what that swelling would take off the solution energy, and hasn't been taken off.", "known_errors": "These solution energies haven't been checked against measurements. In tests, a final mesh 1.6 times as dense moved 9 solution energies by 0.03 eV on average (0.9% of their size, and 0.06 eV at most). Cells of twice the size moved 15 solution energies by 0.05 eV on average (1.4% of their size, and 0.19 eV at most). VASP in our DFT code's place moved 9 solution energies by 0.01 eV on average (0.3% of their size, and 0.03 eV at most).", "doubts": ["Some of these results are doubtful; see the notes after them."], "host": {"name": "IrAl", "structure": "CsCl type", "space_group": "Pm-3m (221)", "r²SCAN lattice constants, Å": [2.994, 2.994, 2.994], "r²SCAN bulk modulus, GPa": 250, "supercell": "108 sites, at least 12.7 Å from their images", "formation energy, eV per atom": {"r²SCAN": -1.04, "PBEsol": -0.93, "RPBE": -0.92, "optB86b-vdW": -0.93, "r²SCAN in VASP": -1.04}, "r²SCAN mean Bader charges, e": {"Ir": -2.33, "Al": 2.33}}, "sites": {"on the Ir site": {"solution energy, eV": {"against pure Ir": {"r²SCAN": 6.92, "PBEsol": 6.11, "RPBE": 6.09, "optB86b-vdW": 6.15, "r²SCAN in VASP": 6.92}}, "agreement": "r²SCAN, PBEsol, RPBE and optB86b-vdW put it from 6.09 to 6.92 eV, a spread of 12% of r²SCAN's value.", "in r²SCAN": {"guest's nearest atoms' distances, Å": {"Al": [2.74, 2.74, 2.74, 2.74, 2.74, 2.74, 2.74, 2.74], "Ir": [3.02, 3.03, 3.03, 3.03, 3.03, 3.03]}, "guest's Bader charge, e": -0.39, "guest's Bader volume, Å³": 20.7, "guest's moment, μB": 0.0, "relaxation volume, Å³": 16.1, "those distances in the perfect crystal, Å": {"Al": [2.59, 2.59, 2.59, 2.59, 2.59, 2.59, 2.59, 2.59], "Ir": [2.99, 2.99, 2.99, 2.99, 2.99, 2.99]}, "guest's distance from the site, Å": 0.0, "largest move of a host atom, Å": 0.15, "strain energy of the fixed cell, eV": 0.14, "atoms around the guest (x y z from it, Å)": "Al -1.58 -1.58 -1.58; Al 1.59 -1.58 -1.58; Al 1.59 -1.58 1.58; Al -1.58 -1.58 1.58; Al 1.58 1.59 1.58; Al -1.58 1.59 -1.58; Al 1.58 1.59 -1.58; Al -1.58 1.59 1.58; Ir 0.00 -3.02 0.00; Ir -3.03 0.00 0.00; Ir 3.03 0.00 0.00; Ir 0.00 3.03 0.00; Ir 0.00 0.00 3.03; Ir 0.00 0.00 -3.03"}}, "on the Al site": {"solution energy, eV": {"against pure Al": {"r²SCAN": 7.02, "PBEsol": 6.26, "RPBE": 6.21, "optB86b-vdW": 6.26, "r²SCAN in VASP": 7.04}}, "agreement": "r²SCAN, PBEsol, RPBE and optB86b-vdW put it from 6.21 to 7.02 eV, a spread of 12% of r²SCAN's value.", "in r²SCAN": {"guest's nearest atoms' distances, Å": {"Ir": [2.7, 2.7, 2.7, 2.7, 2.7, 2.7, 2.7, 2.7], "Al": [3.06, 3.06, 3.06, 3.06, 3.06, 3.06]}, "guest's Bader charge, e": 0.75, "guest's Bader volume, Å³": 15.1, "guest's moment, μB": 0.0, "relaxation volume, Å³": 15.5, "those distances in the perfect crystal, Å": {"Ir": [2.59, 2.59, 2.59, 2.59, 2.59, 2.59, 2.59, 2.59], "Al": [2.99, 2.99, 2.99, 2.99, 2.99, 2.99]}, "guest's distance from the site, Å": 0.0, "largest move of a host atom, Å": 0.1, "strain energy of the fixed cell, eV": 0.13, "atoms around the guest (x y z from it, Å)": "Ir -1.56 1.56 -1.56; Ir -1.56 -1.56 -1.56; Ir 1.56 -1.56 -1.56; Ir -1.56 -1.56 1.56; Ir -1.56 1.56 1.56; Ir 1.56 1.56 -1.56; Ir 1.56 -1.56 1.56; Ir 1.56 1.56 1.56; Al 0.00 0.00 -3.06; Al 0.00 0.00 3.06; Al -3.06 0.00 0.00; Al 3.06 0.00 0.00; Al 0.00 -3.06 0.00; Al 0.00 3.06 0.00"}}}, "notes_on_the_results": {"doubts": ["In r²SCAN this ideal crystal would gain by forming vacancies at any chemical potentials, so a real one probably differs from it, and nothing is given for an equilibrium.", "In r²SCAN the guest and a vacancy on the Ir sites still attract by 0.45 eV when 5.19 Å apart. If that comes from the cell's size, that site's solution, binding and activation energies are off by up to as much."]}, "run_times": ["r²SCAN relaxation of the perfect supercell, in our DFT code (108 atoms): 48 s on 16 vCPUs (AMD EPYC).", "r²SCAN single points at the full cutoff, on the fine mesh with a search for lower electronic states, and on the coarse mesh, in our DFT code, 3 runs (108 atoms): 36 to 42 s each on one H100.", "single points in PBEsol, RPBE, optB86b-vdW, in our DFT code, 3 runs (108 atoms): 10 to 14 s each on one H100.", "relaxations of a reference crystal or molecule in each functional, in our DFT code, 8 runs (1 to 6 atoms): 6 to 101 s each on 8 vCPUs (AMD EPYC, AMD EPYC 9755).", "a search for single sites' forms with the learned potential PET-OMat-S 1.0, which only proposes structures, 2 runs (108 atoms): 27 to 28 s each on 4 vCPUs (AMD EPYC).", "r²SCAN relaxations of one site, in our DFT code, 2 runs (108 atoms): 51 to 66 s each on 8 vCPUs (AMD EPYC 9755)."]}